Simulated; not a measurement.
{"formula": "Ra3SrCa2Mo2O12", "space_group": "P-4m2", "property": "orbital make-up of the electronic states", "method": {"name": "r²SCAN, with Löwdin's projections of the states", "program": "our DFT code", "known_error": "In our tests on 61 crystals, our DFT code and VASP agreed within 0.05 eV on a centre and 1 point on a share nine times in ten, but another choice of orbitals often changes a share by 10 to 60% of itself, and typically moves a centre by 0.1 eV, or by 0.3 for an early metal's d and 0.7 for a metal's p."}, "notes": ["Our DFT code projects the states on free atoms' orbitals, made orthogonal by Löwdin's method, and our own script averages over energy, so counts and shares are approximate.", "A shell's centre is the mean energy of the middle 80% of its filled states, over all its element's atoms, and its marks are the means around their 10% and 90% points. Its count includes its share of the bonds, so a formally empty shell has one too.", "What a shell has below the lowest energy that is counted, as in the 2s bands of N, O and F, is left out, so its count can be short.", "Energies are from the valence-band top, and states are counted down to −12 eV. A shell may have gaps between its marks, so its centre is a mean and needn't be a level. Weight in a distant band can pull a mark far out, and the centre too.", "The shares of the highest filled and the lowest empty state are means over any states that are degenerate with them. Those within 0.3 eV can differ, since a flatter band nearby can outweigh that state.", "The rest of the states lies in shells that aren't named, such as most elements' outer s, or in no orbital, as between the atoms. Most metals' empty p shells aren't projected on, so their neighbours' counts and shares take in part of that weight.", "The empty d shells of Ra, Sr and Ca are projected on for the shares, and not for the counts.", "The d shells of Ra, Sr and Ca are wide enough to take in part of the neighbours' states, so their weight in the filled states can be too high.", "The values leave out spin–orbit coupling.", "The remaining notes are on the crystal's structure and ground state.", "Nearly all the compounds of Ra from which the hull is built are copies of like elements' compounds, so a missing competing phase is likelier than usual.", "The gap in r²SCAN is typically 20 to 30% too narrow, by our tests."], "structure": {"cell": {"a": 5.962, "c": 8.427}, "sites": [["Ra", "1a", 0, 0, 0], ["Ra", "1b", 0.5, 0.5, 0], ["Ra", "1c", 0.5, 0.5, 0.5], ["Sr", "1d", 0, 0, 0.5], ["Ca", "2g", 0, 0.5, 0.2497], ["Mo", "2g", 0, 0.5, 0.7446], ["O", "2g", 0, 0.5, 0.5184], ["O", "2g", 0, 0.5, 0.9748], ["O", "8l", 0.2263, 0.2698, 0.7446]], "relaxed_in": "r²SCAN", "starting_structure": "a guess, made by putting other elements into another crystal's structure, with its cell estimated from like compounds, by learned potentials and a fit to DFT's volumes"}, "values": {"filled_shells": {"Mo 4d": {"electrons_per_atom": 3.3, "centre_eV": -3.85, "lower_mark_eV": -4.4, "upper_mark_eV": -3.3}, "O 2p": {"electrons_per_atom": 5.1, "centre_eV": -1.72, "lower_mark_eV": -4.0, "upper_mark_eV": -0.3}}, "shares_within_0.3_eV_of_the_valence_band_top_percent": {"O 2p": 96, "Ra 6d": 1, "the rest": 2}, "shares_within_0.3_eV_of_the_conduction_band_bottom_percent": {"Mo 4d": 62, "O 2p": 18, "Ca 3d": 8, "Ra 6d": 7, "Sr 4d": 2, "the rest": 4}, "shares_of_the_highest_filled_state_percent": {"O 2p": 99, "the rest": 1}, "shares_of_the_lowest_empty_state_percent": {"Mo 4d": 64, "O 2p": 13, "Ca 3d": 9, "Ra 6d": 8, "Sr 4d": 2, "the rest": 4}}, "ground_state": {"method": "r²SCAN", "program": "our DFT code", "energy_above_hull_meV_per_atom": 21, "magnetic_order": "none"}, "run_times": {"this_property": ["Our DFT code, r²SCAN single point with density of states, 2 runs (20 atoms, 75 k-points, 700-point k-mesh for the density of states): 77 s each on 16 vCPUs (Intel Xeon).", "Of these, the runs added for the analysis of the shells (methods run: r²SCAN) used 21 vCPU-minutes.", "Of these, the runs added for the analysis of the band edges (methods run: r²SCAN) used 21 vCPU-minutes.", "A calculation may also rest on runs that weren't added for it."]}}